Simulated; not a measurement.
{"property": "local vibrational modes of a defect", "host": "diamond", "formula": "C", "defect": "Ge on a site of C paired with an interstitial C", "symbol": "Ge_C–C_i", "charge": "-2", "space_group_of_the_host": "Fd-3m", "series": ["Local modes of an interstitial C paired with another defect, in diamond", "Local modes of Ge_C–C_i in diamond, by charge", "Local modes of Ge_C–C_i(-2) across hosts"], "method": "Every value is calculated by DFT, and not measured, in the plane-wave PAW program VASP 6.6.1, and is in the meta-GGA r²SCAN unless it's under another method's name. The cell has 96 sites, on the lattice of r²SCAN in our DFT code, with one mean-value k-point, a cutoff of 500 eV and the PAW files C_GW_new and Ge_d. Its charge has a uniform background, and its forces no correction for that. Each run began with a rough one in PBEsol, from neutral atoms, whose mismatch in charge can set off a BRMIX warning there. The form and spin that it starts from were the lowest at this charge in HSE06, in a search of many sites, shapes and spins in our DFT code, on an earlier build, and in further relaxations that bettered it, in which this charge is stable for some Fermi levels. That leaves out states whose carrier spreads into the host's bands. Such a search misses a lower form in about 4% of cases. r²SCAN relaxed that start, and moved the light atom (C#1) by ±0.02 Å along three axes. The other force constants began as the perfect supercell's in r²SCAN, with guessed springs for new bonds. Those that a local mode needs were then calculated, by further moves along it, until at least 95% of it lay along calculated moves. That analysis is by our own code. To compare methods, the screened hybrid HSE06 and the GGAs PBEsol and RPBE were each set to relax the defect in that cell, and to move it there along the highest of those modes, up to three (only the highest of a degenerate set), allowing for a small change in their shape. All keep that one lattice. Each method's own would change its values. There is no dispersion term, spin–orbit coupling, temperature or zero-point expansion of the lattice.", "lab_check": "For modes of heavier atoms, r²SCAN passed a check against 45 measured lines in semiconductors, with none in an oxide. It found no mode for one. Its harmonic values of the rest were 2.0% off on average and 9% at worst, and its changes between defects in one host were 8% off, with the right sign in 269 of the 270 that were over 3%. HSE06 was about 2% off, and PBEsol and RPBE 3 to 4% too low. Over both H and heavier atoms, 45 isotope shifts were 4.6% off. Most of the measured lines were read in abstracts, reviews and tables, and no mode in a gap of the host's bands was among them.", "known_error": "In 95 defects in oxides, nitrides and other crystals with wide gaps, a cell of about twice this size changed local modes by 0.5% on average and 2.6% at most, but for one that relaxed otherwise. A 2×2×2 k-mesh changed those of about 120 defects by 0.2% on average and 3% at most. Harder PAW files at 950 eV changed 115 defects' modes by 0.5% on average and 7% at most. Moving every atom changed three defects' by at most 0.2%. A mode near a band's edge can count as local in one cell and not in another, and one can be missed if it's weakly localised, above all in a gap, or if it lies mostly on a displaced neighbour. Under 1,000 cm⁻¹ HSE06's values, which come from its forces, are now and then rough. ", "definitions": "A local mode here lies outside the perfect crystal's phonon bands (over 1% above their top, or in a gap and 2.5% clear of them), and has at least 30% of its kinetic energy on the light atoms and their neighbours. The defect's other atoms may have modes of their own, which are given apart, and only where they were calculated and lie over 2% above the bands. The point group is that of the atoms within about 3 Å of the defect, to 0.05 Å. Modes that it makes degenerate are given as one, at their mean, since the cell's shape and its k-points can split them, and can lower the point group too. Wavenumbers are harmonic unless they're called anharmonic, and are for each element's commonest isotope. Whether a mode shows in infrared absorption or Raman scattering isn't calculated. A light atom's force constants and own wavenumbers are with every other atom held, along its three principal axes, and aren't lines of a spectrum. Its quartiles are those of the wavenumbers among which its kinetic energy along that axis is shared once all atoms move. Inside the host's bands these are rough, since they rest mostly on the perfect crystal's force constants, and are no sharp lines. A small v is a vacancy.", "structure_in_r²SCAN": {"shape": "One Ge lies 0.42 Å from a 4-fold site of C, with 8 C at 1.89 to 2.45 Å. One C lies 0.88 Å from a 4-fold site of C, with 3 C at 1.29 to 1.37 Å. One C lies 0.87 Å from a 4-fold site of C, with 3 C at 1.29 to 1.37 Å. A 4-fold site of C is empty, 1.13 Å from the Ge, 1.46 Å from the C and 1.47 Å from the C. Of the host's other atoms, these have drawn apart: C–C from 1.54 to 2.36 Å and C–C from 1.54 to 2.37 Å.", "point_group": "C1, but within 0.15 Å of Cs", "atoms_Å": {"C#1": "0.000 0.000 0.000", "C#2": "-0.907 -0.006 -0.914", "C#3": "1.200 0.543 -0.179", "C#4": "-0.294 -0.763 1.095", "Ge#5": "0.592 1.839 -1.489", "C#6": "-0.718 0.538 -2.106", "C#7": "-2.007 -0.767 -0.610"}, "largest_force_left_eV/Å": 0.007}, "electrons_in_r²SCAN": {"net_spin_μB": 0, "least_gap_within_one_spin_at_the_k_point_eV": 3.22, "energies_of_other_net_spins_above_it_unrelaxed_eV": {"2 μB": 2.98}}, "top_of_the_host's_phonon_bands_in_r²SCAN": "1349 cm⁻¹, from the force constants of a perfect cell of 216 sites.", "local_modes": [{"r²SCAN_wavenumber_cm⁻¹": 1988, "degeneracy": 1, "lies": "47% above the host's phonon bands", "shares_of_its_kinetic_energy": {"C#2": 0.44, "C#1": 0.37, "C#6": 0.11, "C#3": 0.07}, "moves_for_a_longest_of_1": {"C#1": "0.80 0.17 0.41", "C#2": "-0.35 0.23 -0.91", "C#3": "-0.37 -0.16 -0.01", "C#6": "0.00 -0.20 0.47", "C#7": "-0.04 -0.03 0.03"}, "changes_of_bonds_with_those_moves": {"C#1–C#2": 1.74, "C#1–C#3": -1.13}, "direction_of_C#1's_move": "21° from a ⟨110⟩ direction", "isotopes_in_r²SCAN": [{"change": "¹³C in place of ¹²C at C#1", "wavenumber_cm⁻¹": 1963, "shift_cm⁻¹": -24.7}, {"change": "¹³C in place of ¹²C at C#2", "wavenumber_cm⁻¹": 1957, "shift_cm⁻¹": -31.0}], "by_method_cm⁻¹": {"r²SCAN": 1988, "HSE06": 2012, "PBEsol": 1959, "RPBE": 1965}, "methods'_range_as_%_of_their_mean": 2.6}, {"r²SCAN_wavenumber_cm⁻¹": 1885, "degeneracy": 1, "lies": "40% above the host's phonon bands", "shares_of_its_kinetic_energy": {"C#1": 0.32, "C#2": 0.29, "C#3": 0.16, "C#6": 0.15, "C#7": 0.04, "C#4": 0.03}, "moves_for_a_longest_of_1": {"C#1": "-0.81 -0.50 0.32", "C#2": "0.49 0.51 -0.63", "C#3": "0.64 0.30 -0.06", "C#4": "0.10 0.18 -0.22", "C#6": "-0.07 -0.29 0.61", "C#7": "-0.25 -0.21 0.10"}, "changes_of_bonds_with_those_moves": {"C#1–C#2": -0.25, "C#1–C#3": 1.68, "C#1–C#4": -1.01}, "direction_of_C#1's_move": "20° from a ⟨111⟩ direction", "isotopes_in_r²SCAN": [{"change": "¹³C in place of ¹²C at C#1", "wavenumber_cm⁻¹": 1860, "shift_cm⁻¹": -24.3}], "by_method_cm⁻¹": {"r²SCAN": 1885, "HSE06": 1895, "PBEsol": 1855, "RPBE": 1861}, "methods'_range_as_%_of_their_mean": 2.1}, {"r²SCAN_wavenumber_cm⁻¹": 1806, "degeneracy": 1, "lies": "34% above the host's phonon bands", "motion": "It mainly stretches C#4–C#1.", "shares_of_its_kinetic_energy": {"C#1": 0.35, "C#2": 0.29, "C#4": 0.13, "C#7": 0.1, "C#3": 0.07, "C#6": 0.05}, "moves_for_a_longest_of_1": {"C#1": "0.07 0.44 -0.89", "C#2": "0.83 0.39 -0.01", "C#3": "-0.39 -0.17 0.04", "C#4": "-0.06 -0.34 0.49", "C#6": "-0.03 -0.16 0.35", "C#7": "-0.43 -0.30 0.05"}, "changes_of_bonds_with_those_moves": {"C#1–C#2": -1.16, "C#1–C#3": -0.8, "C#1–C#4": 1.57}, "direction_of_C#1's_move": "19° from a ⟨110⟩ direction", "isotopes_in_r²SCAN": [{"change": "¹³C in place of ¹²C at C#1", "wavenumber_cm⁻¹": 1780, "shift_cm⁻¹": -26.3}, {"change": "¹³C in place of ¹²C at C#2", "wavenumber_cm⁻¹": 1783, "shift_cm⁻¹": -22.6}], "by_method_cm⁻¹": {"r²SCAN": 1806, "HSE06": 1823, "PBEsol": 1778, "RPBE": 1785}, "methods'_range_as_%_of_their_mean": 2.5}, {"r²SCAN_wavenumber_cm⁻¹": 1539, "degeneracy": 1, "lies": "14% above the host's phonon bands", "motion": "It mainly stretches C#4–C#1.", "shares_of_its_kinetic_energy": {"C#7": 0.23, "C#4": 0.22, "C#3": 0.12, "C#2": 0.12, "C#6": 0.12, "C#1": 0.1}, "moves_for_a_longest_of_1": {"C#1": "-0.24 0.20 -0.59", "C#2": "-0.63 -0.23 -0.23", "C#3": "0.63 0.34 0.13", "C#4": "-0.11 -0.53 0.81", "C#6": "0.14 -0.33 0.62", "C#7": "0.83 0.54 -0.11"}, "changes_of_bonds_with_those_moves": {"C#1–C#3": 0.75, "C#1–C#4": 1.5}, "isotopes_in_r²SCAN": [{"change": "¹³C in place of ¹²C at C#1", "wavenumber_cm⁻¹": 1532, "shift_cm⁻¹": -6.9}]}], "modes_above_the_bands_on_the_defect's_other_atoms": [{"r²SCAN_wavenumber_cm⁻¹": 1558, "atom_with_the_largest_share": "C (49%), 2.0 Å from the nearest light atom, with C at 1.41 Å, C at 1.51 Å, C at 1.52 Å and C at 1.60 Å"}], "light_atoms_in_r²SCAN": [{"atom": "C#1", "neighbours_Å": {"C#2": 1.288, "C#3": 1.33, "C#4": 1.367}, "principal_axes": [{"axis": "0.92 0.40 0.04", "force_constant_eV/Å²": 110.7, "own_wavenumber_cm⁻¹": 1584, "quartiles_cm⁻¹": [880, 1880, 1990]}, {"axis": "0.12 -0.37 0.92", "force_constant_eV/Å²": 91.6, "own_wavenumber_cm⁻¹": 1441, "quartiles_cm⁻¹": [790, 1540, 1810]}, {"axis": "0.38 -0.84 -0.38", "force_constant_eV/Å²": 22.4, "own_wavenumber_cm⁻¹": 712, "quartiles_cm⁻¹": [590, 670, 800]}]}], "bonds_by_method_Å": {"mean from C#1 to C#2 and C#3": {"r²SCAN": 1.309, "HSE06": 1.309, "PBEsol": 1.315, "RPBE": 1.315}}, "host_crystal": {"primitive_cell_Å": ["0.0000 1.7799 -1.7799", "-1.7799 -1.7799 0.0000", "0.0000 1.7799 1.7799"], "supercell_matrices": {"96 sites": [[2, 4, 4], [0, 4, 1], [-2, 0, 3]]}}, "run_times": ["r²SCAN relaxation, force constants and local modes, in VASP, in the small cell (97 atoms): 1,187 s on 16 vCPUs (AMD EPYC).", "HSE06 relaxation and displacements, in VASP, in the small cell (97 atoms): 1,104 s on 16 vCPUs (Intel Xeon).", "PBEsol relaxation and displacements, in VASP, in the small cell (97 atoms): 222 s on 16 vCPUs (AMD EPYC).", "RPBE relaxation and displacements, in VASP, in the small cell (97 atoms): 682 s on 16 vCPUs (AMD EPYC).", "r²SCAN single point at another spin, in VASP, in the small cell (97 atoms): 107 s on 16 vCPUs (Intel Xeon)."]}